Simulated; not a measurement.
{"film": "amorphous In–Ga–Zn oxide (In:Ga:Zn = 4:1:1)", "defect": "an added O₂ molecule", "series": "O₂ molecules in amorphous In–Ga–Zn oxide (In:Ga:Zn = 4:1:1), from site to site", "method": "Plane-wave PAW DFT in our DFT code, at the one k-point (¼, ¼, ¼) and at the film's own fixed lattice. r²SCAN found the structures, with the middle of a smooth cutoff at 330 eV in the searches and then at 540 eV. HSE06, DD-PBE0 and HISS are single points at those structures, at 510 eV. DD-PBE0 has 1/ε∞ = 0.257 of exact exchange, by the film's calculated ε∞, and HISS is a double range-separated hybrid. An even number of electrons was relaxed without spin, and then tested for a lower magnetic state in r²SCAN, but not in the hybrids. \"HSE06, relaxed\" is no single point, but has each structure converged again in HSE06. At each charge DFT relaxed starting structures about the site. Where a first round of those gave a form of the wanted sort, with an even number of electrons, a learned potential proposed more. The lowest form of that sort was taken, which needn't be the lowest in the cell. Where hops were searched, it then settled, step by step, into any lower minimum that it reaches with its charge kept, either over less than 0.2 eV or, if that minimum is no hop away, by a way no higher than its lowest hop. The film wasn't annealed about it. The two added O stay bonded: as a molecule at 0, a superoxide at −1 and a peroxide at −2. Unlike other even forms, the molecule was relaxed with spin, as a triplet, and has to keep at least 1.4 of its spin of 2 on its own atoms. Two separate added O may lie lower, and so may the charge −4, as two oxide ions. The first starts lay within about 3.5 Å of the chosen O, and were followed wherever they relaxed to. No dispersion correction was added, which would lower a molecule's energy in the film. Its turning and rattling are treated as harmonic vibrations, which is crude in a wide void. A hop moves the defect by over 1.5 Å, or changes which anions are bonded to each other. It keeps its charge all the way, and in r²SCAN has a barrier back of at least 0.15 eV. Ways on which the charge leaves for a band weren't aimed at, and don't count. A hop may only cross the void that it's in, and leaving that can take several times as much, so the lowest doesn't show how mobile it is. It starts beside its cell's widest void, so the barriers to leaving that are probably higher than those between narrower places. Only the triplet's moves to other voids were aimed at, and at most sites only to those in which the molecule has at least 1.6 of its spin. That shuts out narrow voids, and any where it shares its spin with the film's O. A way counts if it keeps 1.4 at every minimum, though it may have less at a saddle. Splitting, or bonding to the film's O as a singlet, may be easier. A hop's barrier is r²SCAN's highest saddle over the start, with no zero-point energy or correction for images. Where it has several, those within 0.1 eV of that one were tested too, and some lower ones, as where its prefactor is large. Its rate adds the waiting time over any of them that lengthens the wait by a quarter or more in some method. An untested one may still be the slowest. A rate is along that one way, and counts no time in any minimum but the start. A hop's end may fall further. A single hop may be undone, so these aren't the activation energies of diffusion. Climbing-image nudged elastic bands (NEBs) ran towards the likeliest neighbouring minima. A saddle was sought at each hump, and any that converged was relaxed down both sides, until saddles, or NEBs with no hump, joined the two ends, or a few rounds had run. The lowest hops found are given, with each sort of end in turn. Rates are from harmonic transition-state theory with quantum modes and no thermal expansion, times Skodje and Truhlar's tunnelling factor for a parabolic barrier. A prefactor is one saddle's rate divided by exp(−barrier/kT), so it includes the zero-point energy, which the barrier leaves out. Every method's rate has r²SCAN's prefactor, in which any other mode within 15 cm⁻¹ of zero counts as 15. The modes are the whole cell's, at the lower cutoff. Structures and charges are r²SCAN's. A way that was still unjoined after a few rounds of NEBs was dropped, unless those put it under every joined hop, in which case more were run. In, Ga and Zn count as bonded to O, F or N within 2.65, 2.35 and 2.5 Å, and to Cl within 0.35 more. Two anions are bonded within 2.1 Å, or 2.3 with Cl. A metal's count of O leaves out an added O₂. Its bond to O is broken or made if it passes that length by 0.15 Å on both sides.", "film's_making": "The film is modelled by 7 cubic, periodic and stoichiometric cells of 174 atoms, with no surface and no hydrogen of their own. A learned potential cooled each from a melt, at 10 K/ps from 1,900 to 700 K, at no pressure. 1 more of this film's cells was dropped for beginning to crystallise. r²SCAN relaxed the cells to zero pressure, though a cube keeps a shear stress of about 1 GPa, and aged them: it put a vacancy (neutral, and +2) or a proton at each O, or a hydride beside each metal atom, relaxed, undid that and relaxed again, and kept any form that was over 0.04 eV lower with no O–O or metal–metal bond. A wider search can still find lower ones. A sputtered or ALD film isn't made so, and its structure may differ.", "known_errors": "At 14 sites of seven such defects in two compositions, r²SCAN's search was repeated with about twice the starts and paths. Two, of F and Cl in an O's place, found lower starts and hadn't ended. Of the others' 14 lowest barriers, eight stayed within 0.05 eV, and six fell, by 3 to 23%, so a lower hop is often missed. Converged again in cells four times as large, in r²SCAN at the lower cutoff, 13 barriers moved by 0.06 eV (root mean square; 4% of their mean), and one of them by about 20%. Another, which moves 26 atoms, didn't converge there. At the same structures, 94 r²SCAN barriers, none of them O₂'s, differed in VASP by 0.05 eV (root mean square; 4% of their mean), and the oxide ion's by 9%. Against the RPA at the same structures, 131 barriers of F, Cl, N₂ and the oxide ion differed by 8% in r²SCAN, 4% in HSE06, 5% in DD-PBE0 and 14% in HISS (root mean squares, over their mean of 1.3 eV). These defects' prefactors weren't tested, and nor was the harmonic approximation.", "lab_check": "We know of no measured barrier or rate that is surely this defect's, so these values are unchecked.", "cell": {"atoms": "In48 Ga12 Zn12 O102", "side_Å": 13.24, "film's_density_g/cm³": 6.37}, "site": "cell 7, site 91, an O that was chosen beside its cell's widest void", "charges": [{"charge": "0", "start": {"it_is": "a triplet O₂ molecule", "bonds": ["O–O at 1.214 Å"], "its_anions": [{"atom": "O", "its_metals_(and_how_many_O_each_has)": "Zn at 2.33 Å (4 O)", "Bader_charge_e": -0.11, "spin": 0.84}, {"atom": "O", "its_metals_(and_how_many_O_each_has)": "none", "Bader_charge_e": -0.04, "spin": 0.93}]}, "other_charges'_lowest_forms,_with_electrons_at_the_conduction_edge": {"−1": {"away_Å": 2.4, "over_this_start,_with_that_move_but_no_barrier_eV": {"r²SCAN": -0.13, "HSE06": -0.29, "DD-PBE0": -0.62, "HISS": -0.78, "HSE06, relaxed": -0.33}}, "−2": {"away_Å": 2.5, "over_this_start,_with_that_move_but_no_barrier_eV": {"r²SCAN": -0.39, "HSE06": -0.72, "DD-PBE0": -1.39, "HISS": -1.6, "HSE06, relaxed": -0.8}}}, "search": "12 relaxations at neighbouring places, 3 NEBs and 4 saddles, some of which may be the same", "hops": [{"hop": "O₂ moves to another place", "its_move_Å": 3.92, "saddles_on_the_way": 2, "film's_change": {"furthest_move": "O by 4.05 Å", "move_over_0.5_Å": "4 O, 1 Ga and 1 Zn", "bonds_broken": "1 Ga–O", "bonds_made": "1 Ga–O and 1 Zn–O"}, "saddle": {"its_unstable_mode_moves_most": "O", "bonds": ["O–O at 1.231 Å"], "its_anions": [{"atom": "O", "its_metals_(and_how_many_O_each_has)": "none", "Bader_charge_e": -0.05, "spin": 0.94}, {"atom": "O", "its_metals_(and_how_many_O_each_has)": "In at 2.52 Å (6 O)", "Bader_charge_e": -0.15, "spin": 0.78}], "moving_O's_metals": "In at 2.52 Å (6 O)", "atoms_within_3.5_Å_of_the_moving_O_xyz": "O 0.00 0.00 0.00; O -1.18 0.34 -0.01; In -0.70 -2.31 0.72; O -0.49 2.33 1.17; O 0.84 -2.45 -0.78; Ga -0.13 2.64 -0.59; O -0.82 -1.02 2.39; O -0.62 1.68 -2.07; O -2.18 -1.66 -0.64; O 2.20 0.44 -1.70; Zn -0.97 0.95 2.50; O 3.04 -0.97 0.87; In 1.91 -1.51 -2.36; In -1.86 -1.20 -2.63; Ga 3.40 0.42 -0.32", "imaginary_wavenumber_cm⁻¹": 47}, "end": {"it_is": "a triplet O₂ molecule", "bonds": ["O–O at 1.213 Å"], "its_anions": [{"atom": "O", "its_metals_(and_how_many_O_each_has)": "none", "Bader_charge_e": -0.08, "spin": 0.87}, {"atom": "O", "its_metals_(and_how_many_O_each_has)": "Zn at 2.47 Å (4 O)", "Bader_charge_e": -0.05, "spin": 0.92}]}, "end_over_the_start_eV": {"r²SCAN": 0.38, "HSE06": 0.4, "DD-PBE0": 0.4, "HISS": 0.48, "HSE06, relaxed": 0.39}, "barrier_eV": {"r²SCAN": 1.27, "HSE06": 1.31, "DD-PBE0": 1.31, "HISS": 1.37, "HSE06, relaxed": 1.31}, "barrier's_range_across_methods": {"eV": 0.09, "percent_of_their_mean": 7}, "zero-point_change_eV": 0.02, "rates": {"100 °C": {"prefactor_THz": 0.32, "log10_of_the_rate_per_second": {"r²SCAN": -5.7, "HSE06": -6.2, "DD-PBE0": -6.2, "HISS": -7.0, "HSE06, relaxed": -6.1}, "range_in_decades": 1.3}, "250 °C": {"prefactor_THz": 0.32, "log10_of_the_rate_per_second": {"r²SCAN": -0.8, "HSE06": -1.1, "DD-PBE0": -1.1, "HISS": -1.7, "HSE06, relaxed": -1.1}, "range_in_decades": 0.9}, "400 °C": {"prefactor_THz": 0.33, "log10_of_the_rate_per_second": {"r²SCAN": 2.0, "HSE06": 1.7, "DD-PBE0": 1.7, "HISS": 1.3, "HSE06, relaxed": 1.7}, "range_in_decades": 0.7}}}], "notes": ["In r²SCAN, HSE06, DD-PBE0, HISS and relaxed HSE06, another charge's lowest form lies under the top of every hop that was found, so it may sooner change its charge in a film that has free electrons. Doing so in place may take more."]}], "note_on_the_runs": "A run of rough relaxations has up to four, with the time of all and the steps of the longest.", "run_times": ["rough r²SCAN relaxations of a search, in our DFT code, 3 runs (176 atoms): 1,251 to 3,452 s each on 8 vCPUs (AMD EPYC, Intel Xeon).", "rough r²SCAN bands, with their saddles and descents, in our DFT code, 3 runs (176 atoms): 1,698 to 16,552 s each on 8 vCPUs (Intel Xeon).", "r²SCAN saddle search and single point, in our DFT code (176 atoms): 442 s on 16 vCPUs (AMD EPYC).", "single points in HSE06, DD-PBE0, HISS, with the search for lower states, in our DFT code, 2 runs (176 atoms): 217 to 321 s each on one H100.", "HSE06 saddle search and single point, in our DFT code (176 atoms): 152 s on one H100.", "r²SCAN relaxation and single point, in our DFT code (176 atoms): 807 s on 16 vCPUs (AMD EPYC).", "HSE06 relaxation and single point, in our DFT code (176 atoms): 72 s on one H100.", "the whole cell's rough r²SCAN force constants, by finite differences, in our DFT code, 2 runs (176 atoms): 362 to 370 s each on one H100."]}